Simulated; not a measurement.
{"material": "Pm-3m SrZrO₃(110) on P2₁3 ZrOS(110)", "family": "junctions of semiconductors and insulators", "design": {"substrate": "ZrOS", "film": "SrZrO3 Pm-3m", "fit": 1}, "method": "One abrupt interface between two stoichiometric slabs in vacuum, at 0 K, with the film strained to the substrate. Indices are on the axes of each space group's standard setting. Each crystal was relaxed beforehand in r²SCAN+rVV10 in VASP. The learned potential PET-MAD ranked its faces and endings, and with D3 chose the arrangement, and but for magnetic metals and some other magnets set the film's thinning and inner displacements and each slab's far face, which DFT holds as they are. r²SCAN+rVV10 in our DFT code (PAW, 480 eV, dipole correction) relaxed up to 6 Å on each side of the interface, and the same atoms of each slab alone, for up to three pairs of endings. The values are those of the pair with the highest work of separation less the cost of its two cuts, which is the potential's less what the bare slabs gain in DFT. Band edges are those of the unstrained bulk crystals in HSE06, plus any spin–orbit shift from r²SCAN in VASP, lined up by the atoms' potentials in each slab's middle, and followed to the interface along any field there.", "check_against_measurements": {"summary": "The valence offsets were compared with published measurements on 103 pairs, whatever face was measured, and the conduction offsets on 40, many of them derived from measured gaps. They were 0.91 and 0.93 eV off (root mean square). Half of the valence offsets were within 0.38 eV, but 19 missed by over 1 eV, and the worst by 3.9 eV. Sorted afterwards, those with a face that is said to be made neutral by a partly filled plane, or with a warning of a field, did no better than predicting no change, and those with a gap of over 6 eV were about 1.2 eV off. The work and the dipole are unchecked. About a fifth of the library was added after this comparison: most of its magnets, ordered alloys and semimetals, every crystal of over 24 atoms, and those with Pr, Nd or a noble gas.", "properties": {"valence offset": {"bar": "missed, with a mean error in a change of 0.92 eV, against a bar of 0.35 and 1.76 for predicting no change", "least_change_taken_as_resolved": "0.95 eV"}, "conduction offset": {"bar": "missed, with a mean error in a change of 0.70 eV, against a bar of 0.35 and 1.42 for predicting no change", "least_change_taken_as_resolved": "0.95 eV"}}}, "warnings": ["Nothing tests how far the two crystals would react in time, or whether this interface could be grown. Other faces, endings or oxygen contents can give very different values."], "caution": "Some of these results are doubtful; see the notes after them.", "substrate": {"formula": "ZrOS", "space_group": "P2_13", "lattice_lengths_A": [5.708, 5.708, 5.708], "face": "(110)", "cells_in_the_ending": 1, "outer_planes_before_relaxing": "S, ZrOS at 0.7 Å, ZrO at 1.3 Å, ZrO at 2.0 Å", "on_the_relaxed_bare_face": "each element's outermost atom lies at a depth of 0.0 Å for S, 0.8 Å for O and 1.0 Å for Zr", "hse06_gap_eV": 3.48, "r2scan_rvv10_gap_without_spin_orbit_coupling_eV": 2.82, "spin_orbit_coupling_included": true, "bare_ionisation_energy_eV": 7.02, "bare_electron_affinity_eV": 3.54}, "film": {"formula": "SrZrO3", "space_group": "Pm-3m", "lattice_lengths_A": [4.14, 4.14, 4.14], "face": "(110)", "cells_in_the_ending": 1, "outer_planes_before_relaxing": "O, SrZrO at 1.5 Å, O₂ at 2.9 Å (the cut goes through a plane of O₂, and leaves it partly filled, with O)", "on_the_relaxed_bare_face": "each element's outermost atom lies at a depth of 0.0 Å for O, 0.9 Å for Zr and 0.9 Å for Sr", "note": "The lattice lengths are the unstrained crystal's, and the bare levels the strained film's.", "hse06_gap_eV": 4.85, "r2scan_rvv10_gap_without_spin_orbit_coupling_eV": 3.9, "spin_orbit_coupling_included": true, "bare_ionisation_energy_eV": 7.23, "bare_electron_affinity_eV": 2.38}, "fit": "2 cells of SrZrO₃(110) on 1 of ZrOS(110), with [1-10] along [001], in 46.1 Å² and 130 atoms; the film is strained by −2.5% and −2.5% in the plane and +1.9% along its normal", "values": {"valence_offset_eV": -1.25, "conduction_offset_eV": 0.11, "work_of_separation_J_per_m2": 1.97, "shortest_distance_across_A": 2.01, "interface_dipole_eV": -1.04, "alignment": "between types I and II, as the two conduction edges are nearly level"}, "standard_errors": {}, "definitions": {"valence_offset_eV": "The film's valence edge less the substrate's.", "conduction_offset_eV": "The film's conduction edge less the substrate's.", "work_of_separation_J_per_m2": "The energy to part the interface into two relaxed slabs, with the film still strained.", "shortest_distance_across_A": "The shortest distance between an atom of the substrate and one of the film.", "interface_dipole_eV": "How far joining raises the film's levels against the substrate's, from where a common vacuum level puts them."}, "search": ["the learned potential PET-MAD, with D3's dispersion, relaxed 32 placings, and has a work of separation of 2.00 J/m² for this one", "ZrOS ends, before relaxing and in one cell of its face, in S, ZrOS at 0.7 Å, ZrO at 1.3 Å, ZrO at 2.0 Å", "SrZrO₃ ends, before relaxing and in one cell of its face, in O, SrZrO at 1.5 Å, O₂ at 2.9 Å (the cut goes through a plane of O₂, and leaves it partly filled, with O)"], "other_endings": [], "bonding": "shortest distance across 2.01 Å (O–Zr, the film's atom first); contacts within 1.17 times their covalent radii and 0.7 Å of both atoms' shortest: O–Zr 4.3 per nm² at 2.01–2.11 Å, Sr–O 2.2 per nm² at 2.42 Å, Zr–S 6.5 per nm² at 2.90–3.24 Å, Sr–S 4.3 per nm² at 2.99–3.15 Å", "structure": {"cell_A": [[5.708, 0.0, 0.0], [0.0, 8.072, 0.0], [0.0, 0.0, 53.76]], "symbols": "S Zr O S Zr O O Zr Zr O S S S Zr O S Zr O O Zr Zr O S S S Zr O S Zr O O Zr Zr O S S S Zr O S Zr O O Zr Zr O S S S Zr O S Zr O O Zr Zr O S S O Sr Zr O O O Sr Zr O O O Sr Zr O O O Sr Zr O O O Sr Zr O O O Sr Zr O O O Sr Zr O O O Sr Zr O O O Sr Zr O O O Sr Zr O O O Sr Zr O O O Sr Zr O O O Sr Zr O O O Sr Zr O O", "substrate_atoms": 60, "positions_from_the_learned_potential_A": [[5.12, 6.31, 6.7], [4.73, 0.52, 7.72], [2.35, 5.16, 7.48], [0.27, 2.59, 7.2], [3.85, 4.04, 8.03], [3.21, 1.99, 8.02], [0.64, 8.05, 8.74], [1.07, 5.97, 8.75], [1.82, 1.51, 9.45], [5.17, 4.8, 9.41], [3.31, 7.42, 9.5], [2.39, 4.02, 10.14], [5.21, 2.03, 10.75], [4.7, 4.63, 11.46], [2.31, 1.27, 11.47], [0.48, 6.72, 11.46], [3.88, 0.0, 12.03], [3.39, 6.05, 12.23], [0.54, 4.04, 12.72], [1.02, 2.02, 12.91], [1.83, 5.48, 13.48], [5.17, 0.76, 13.48], [3.33, 3.37, 13.48], [2.38, 0.0, 14.15], [5.24, 6.05, 14.83], [4.69, 0.57, 15.5], [2.31, 5.29, 15.5], [0.47, 2.69, 15.5], [3.88, 4.04, 16.07], [3.39, 2.02, 16.26], [0.54, 0.0, 16.75], [1.02, 6.05, 16.94], [1.83, 1.45, 17.52], [5.17, 4.8, 17.52], [3.33, 7.4, 17.52], [2.38, 4.04, 18.19], [5.24, 2.02, 18.87], [4.69, 4.61, 19.53], [2.31, 1.25, 19.53], [0.47, 6.72, 19.53], [3.88, 0.0, 20.11], [3.39, 6.05, 20.3], [0.54, 4.04, 20.79], [1.03, 2.02, 20.95], [1.84, 5.48, 21.59], [5.16, 0.78, 21.53], [3.33, 3.38, 21.55], [2.36, 0.0, 22.25], [5.23, 6.1, 22.88], [4.65, 0.57, 23.53], [2.31, 5.3, 23.64], [0.5, 2.67, 23.48], [3.95, 4.09, 24.11], [3.49, 2.05, 24.36], [0.4, 0.04, 24.88], [0.99, 6.1, 25.1], [1.74, 1.51, 25.38], [5.34, 4.67, 25.42], [3.24, 7.53, 25.8], [2.6, 3.98, 26.34], [0.07, 6.3, 47.06], [4.71, 4.28, 46.15], [1.78, 6.3, 46.17], [2.25, 4.28, 46.47], [3.63, 6.3, 44.9], [0.9, 6.3, 44.39], [1.88, 4.28, 43.02], [4.8, 6.3, 43.25], [4.91, 4.28, 43.19], [0.55, 6.3, 41.7], [3.41, 6.3, 41.7], [4.83, 4.28, 40.21], [1.98, 6.3, 40.21], [1.98, 4.28, 40.21], [3.41, 6.3, 38.72], [0.55, 6.3, 38.72], [1.98, 4.28, 37.23], [4.83, 6.3, 37.23], [4.83, 4.28, 37.23], [0.55, 6.3, 35.73], [3.41, 6.3, 35.73], [4.83, 4.28, 34.24], [1.98, 6.3, 34.24], [1.98, 4.28, 34.24], [3.41, 6.3, 32.75], [0.55, 6.3, 32.75], [1.91, 4.31, 31.51], [4.89, 6.29, 31.17], [4.85, 4.28, 31.47], [0.97, 6.57, 30.15], [4.05, 6.03, 29.27], [5.19, 4.27, 27.79], [2.14, 6.31, 28.52], [1.7, 4.31, 29.06], [0.66, 6.43, 27.16], [0.07, 2.26, 47.06], [4.71, 0.25, 46.15], [1.78, 2.26, 46.17], [2.25, 0.25, 46.47], [3.63, 2.26, 44.9], [0.9, 2.26, 44.39], [1.88, 0.25, 43.02], [4.8, 2.26, 43.25], [4.91, 0.25, 43.19], [0.55, 2.26, 41.7], [3.41, 2.26, 41.7], [4.83, 0.24, 40.21], [1.98, 2.26, 40.21], [1.98, 0.24, 40.21], [3.41, 2.26, 38.72], [0.55, 2.26, 38.72], [1.98, 0.24, 37.23], [4.83, 2.26, 37.23], [4.83, 0.24, 37.23], [0.55, 2.26, 35.73], [3.41, 2.26, 35.73], [4.83, 0.24, 34.24], [1.98, 2.26, 34.24], [1.98, 0.24, 34.24], [3.41, 2.26, 32.75], [0.55, 2.26, 32.75], [2.02, 0.24, 31.52], [4.89, 2.28, 31.2], [4.56, 0.24, 31.16], [1.0, 2.05, 30.22], [4.08, 2.49, 29.26], [5.01, 0.18, 28.32], [2.15, 2.33, 28.63], [2.5, 0.26, 28.8], [0.79, 1.82, 27.14]], "relaxed_positions_A": [[5.12, 6.31, 6.7], [4.73, 0.52, 7.72], [2.35, 5.16, 7.48], [0.27, 2.59, 7.2], [3.85, 4.04, 8.03], [3.21, 1.99, 8.02], [0.64, 8.05, 8.74], [1.07, 5.97, 8.75], [1.82, 1.51, 9.45], [5.17, 4.8, 9.41], [3.31, 7.42, 9.5], [2.39, 4.02, 10.14], [5.21, 2.03, 10.75], [4.7, 4.63, 11.46], [2.31, 1.27, 11.47], [0.48, 6.72, 11.46], [3.88, 0.0, 12.03], [3.39, 6.05, 12.23], [0.54, 4.04, 12.72], [1.02, 2.02, 12.91], [1.83, 5.48, 13.48], [5.17, 0.76, 13.48], [3.33, 3.37, 13.48], [2.38, 0.0, 14.15], [5.24, 6.05, 14.83], [4.69, 0.57, 15.5], [2.31, 5.29, 15.5], [0.47, 2.69, 15.5], [3.88, 4.04, 16.07], [3.39, 2.02, 16.26], [0.54, 0.0, 16.75], [1.02, 6.05, 16.94], [1.83, 1.45, 17.52], [5.17, 4.8, 17.52], [3.33, 7.4, 17.52], [2.38, 4.04, 18.19], [5.24, 2.02, 18.87], [4.69, 4.61, 19.53], [2.31, 1.25, 19.53], [0.47, 6.72, 19.53], [3.88, 0.0, 20.11], [3.39, 6.05, 20.3], [0.54, 4.04, 20.79], [1.02, 2.03, 20.95], [1.84, 5.48, 21.6], [5.16, 0.78, 21.53], [3.33, 3.38, 21.55], [2.37, 0.01, 22.25], [5.24, 6.1, 22.88], [4.66, 0.57, 23.53], [2.32, 5.3, 23.65], [0.51, 2.67, 23.48], [3.96, 4.09, 24.12], [3.49, 2.05, 24.34], [0.43, 0.03, 24.87], [1.0, 6.09, 25.12], [1.75, 1.51, 25.39], [5.34, 4.67, 25.43], [3.27, 7.55, 25.82], [2.6, 3.97, 26.34], [0.06, 6.27, 47.09], [4.71, 4.26, 46.19], [1.77, 6.27, 46.2], [2.24, 4.26, 46.5], [3.62, 6.27, 44.93], [0.9, 6.27, 44.42], [1.87, 4.26, 43.05], [4.8, 6.27, 43.28], [4.91, 4.26, 43.22], [0.55, 6.27, 41.73], [3.4, 6.27, 41.73], [4.83, 4.25, 40.24], [1.98, 6.27, 40.24], [1.98, 4.25, 40.24], [3.4, 6.27, 38.75], [0.55, 6.27, 38.75], [1.98, 4.25, 37.26], [4.83, 6.27, 37.26], [4.83, 4.25, 37.26], [0.55, 6.27, 35.77], [3.4, 6.27, 35.77], [4.83, 4.25, 34.27], [1.98, 6.27, 34.27], [1.98, 4.25, 34.27], [3.4, 6.27, 32.78], [0.55, 6.27, 32.78], [1.91, 4.28, 31.55], [4.89, 6.26, 31.21], [4.81, 4.25, 31.5], [0.98, 6.54, 30.19], [4.06, 6.01, 29.29], [5.19, 4.25, 27.82], [2.14, 6.28, 28.57], [1.7, 4.27, 29.09], [0.69, 6.41, 27.17], [0.06, 2.24, 47.09], [4.71, 0.22, 46.19], [1.77, 2.24, 46.2], [2.24, 0.22, 46.5], [3.62, 2.24, 44.93], [0.9, 2.24, 44.42], [1.87, 0.22, 43.05], [4.8, 2.24, 43.28], [4.91, 0.22, 43.22], [0.55, 2.24, 41.73], [3.4, 2.24, 41.73], [4.83, 0.22, 40.24], [1.98, 2.24, 40.24], [1.98, 0.22, 40.24], [3.4, 2.24, 38.75], [0.55, 2.24, 38.75], [1.98, 0.22, 37.26], [4.83, 2.24, 37.26], [4.83, 0.22, 37.26], [0.55, 2.24, 35.77], [3.4, 2.24, 35.77], [4.83, 0.22, 34.27], [1.98, 2.24, 34.27], [1.98, 0.22, 34.27], [3.4, 2.24, 32.78], [0.55, 2.24, 32.78], [2.02, 0.21, 31.56], [4.88, 2.25, 31.23], [4.55, 0.22, 31.2], [1.0, 2.03, 30.26], [4.09, 2.46, 29.28], [5.02, 0.16, 28.35], [2.16, 2.29, 28.66], [2.49, 0.23, 28.84], [0.81, 1.8, 27.15]], "largest_force_eV_per_A": 0.07}, "notes_on_the_results": {"warnings": ["In the slab of SrZrO₃, the elements' potentials have shifted from the bulk's by amounts that differ by 0.30 eV, and their mean places its edges.", "SrZrO₃'s bare levels, and so the dipole, are those of its partly filled plane, and may be far from a real surface's. So may the line-up, where the crystals hardly bond."]}, "run_times": ["structure search with the learned potential PET-MAD and D3 (130 atoms): 485 s on 16 vCPUs (AMD EPYC).", "r²SCAN+rVV10 potentials and edges of a bulk crystal in our DFT code, 2 runs (5 to 12 atoms): 4 to 5 s each on 16 vCPUs (AMD EPYC).", "HSE06 band edges of a bulk crystal in our DFT code, 2 runs (5 to 12 atoms): 7 to 12 s each on 16 vCPUs (AMD EPYC).", "r²SCAN+rVV10 relaxation of a slab in our DFT code, 3 runs (60 to 130 atoms): 55 to 759 s each on 16 vCPUs (AMD EPYC, Intel Xeon).", "r²SCAN+rVV10 single point of a slab in our DFT code, 3 runs (60 to 130 atoms): 31 to 165 s each on 16 vCPUs (AMD EPYC, Intel Xeon)."]}